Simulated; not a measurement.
{"property": "nucleation of a metal on a surface: a small cluster, flat against heaped", "metal": "Ag", "atoms": 3, "substrate": "bare β-Si₃N₄(0001)", "series": ["Ag clusters on bare β-Si₃N₄(0001), by the number of atoms", "Clusters of 3 atoms on bare β-Si₃N₄(0001), by the metal", "Clusters of 3 Ag atoms, by the substrate"], "slab": "The slab was cut from the bulk crystal, with five atomic planes. Its lowest layers are held at the bulk's places, and their cut bonds are capped with H. Its top was annealed with the learned potential PET-MAD-S 1.6, and r²SCAN+rVV10 then chose among several forms. Its cell has 123 atoms. This is the cleaved face, whose threefold Si and twofold N atoms have states in the gap. The crystal's own narrow channels run straight through the slab, to its held back. So a structure in which the slab's atoms have moved far can count some of that gain as binding.", "method": "Plane-wave PAW DFT, with a dipole correction, a 2×2 k-mesh and 0.03 eV of Gaussian smearing, from which the energies are extrapolated to none. r²SCAN+rVV10 (cutoff 510 eV) chose the structures. PBEsol (510 eV) and rev-vdW-DF2 (510 eV) relaxed those again wherever they give a value, with no wider search. All are on r²SCAN+rVV10's lattice. In the DFT code each final energy had a search for lower electronic states with collinear spins, which doesn't try every magnetic order. There is no spin–orbit, zero-point or thermal term, and no vibrations were calculated. The free atom is in each method's lowest state, which needn't be the real atom's.", "search": "The learned potentials PET-MAD-S v1.6.0 and PET-OMat-S v1.0.0 (with D3) and a third one relaxed 370 random, grown and altered starts, and any that split or came within 4.3 Å of its periodic image was dropped. r²SCAN+rVV10 at 450 eV on a 1×1 k-mesh shifted off Γ began to relax 16 of their low structures, and went on with 7, of which 3 had the full settings. A potential also chose some of the relaxations' steps, but every structure here ends on DFT's own forces (at most 0.06 eV/Å, or 0.08 in the other relaxed methods).", "definitions": "A cluster is heaped if an atom sits on top of others, or stands over 1.2 Å above one and clearly further from the slab, so an upright one counts. Any other is called flat, and can be tilted, puckered or even three-dimensional. Either may be a saddle. One under which a bond of the slab has parted counts apart, as reacted. Reactions, alloying and defects weren't searched for. But for their difference, the energies are of the lower of flat and heaped, and a positive binding is a gain.", "known_errors": "This method missed our own marks against measurements. In r²SCAN+rVV10, dimers' binding on metals had a median error of 47% (0.09 eV; always guessing the measured median gives 34%), too strong in 6 of 14, with the right sign in 10 of 11 changes over 0.1 eV. Lone atoms' binding, nearly all on metals, had a median error of 26% (0.53 eV; always guessing the measured median gives 15%), too strong in 21 of 26, with the right sign in 48 of 62 changes over 0.1 eV. Whether the flat cluster of six is the lower gave the observed wetting in 50 of 59 pairs, and wrongly said 'wets' in 9 and 'does not wet' in 0, while guessing that metals alone are wetted gets 50. No nitride, silica or passivated face was among these. A search of twice the effort from another seed, on 25 random pairs of this sort, ended over 0.1 eV lower for 8 of 129 structures and as much higher for 1 (by at most 1.2 eV, or 11% of that one's binding against free atoms). It found 6 forms that the first hadn't, and missed 3. With a denser mesh (and a metal one layer thicker) or a wider sheet, the binding per atom of 12 clusters of four against free atoms moved by at most 0.09 eV (2%). Heaped less flat moved by at most 0.11 eV (10% of its mean size), but for one case whose new search missed the lowest heap, by 2.0 eV.", "note": "Its flat form's atoms differ in height by 1.0 Å, so that form isn't a level layer.", "energies_eV": {"heaped less flat, for the whole cluster (positive if flat is lower)": {"r²SCAN+rVV10": 1.26, "PBEsol": 1.24, "rev-vdW-DF2": 1.01}, "binding per atom, against lone adatoms": {"r²SCAN+rVV10": 0.14, "PBEsol": 0.16, "rev-vdW-DF2": 0.27}, "binding of the last atom, against a lone adatom": {"r²SCAN+rVV10": 0.26, "PBEsol": 0.19, "rev-vdW-DF2": 0.34}, "energy per atom over the bulk metal": {"r²SCAN+rVV10": 0.52, "PBEsol": 0.5, "rev-vdW-DF2": 0.43}, "binding per atom, against free atoms": {"r²SCAN+rVV10": 2.65, "PBEsol": 2.59, "rev-vdW-DF2": 2.33}}, "agreement_on_the_sign": {"heaped less flat, for the whole cluster (positive if flat is lower)": "all 3 methods agree", "binding per atom, against lone adatoms": "all 3 methods agree"}, "structures_in_r²SCAN+rVV10": {"surface_cell_ang": [[13.16, 0.0], [-6.58, 11.4]], "flat": {"shape": "planar", "raised_atoms": 0, "distances_between_neighbours_ang": [2.8, 3.37], "each_atom's_nearest_in_the_slab_ang": ["Si 2.38, N 2.57", "N 2.26, N 2.53", "N 2.27, Si 2.47, N 2.51"], "heights_over_the_clean_slab's_highest_atom_but_H_ang": [1.49, 0.53, 0.97], "largest_move_of_a_slab_atom_but_H_ang": 0.39, "bader_charge_e": 0.73, "atoms'_Hirshfeld_moments_muB": [0.0, 0.0, 0.3], "moment_of_the_cell_muB": 1.0, "highest_filled_and_lowest_empty_level_on_the_mesh_from_the_vacuum_eV": [-4.64, -3.72], "binding_within_the_cluster_lifted_off_and_frozen_eV": 2.06, "binding_of_that_frozen_cluster_to_the_slab_eV": 5.88, "distance_to_its_periodic_image_ang": 8.7, "atoms_from_its_middle_ang": ["Ag -1.32 -1.95 0.49", "Ag -0.97 0.65 -0.47", "Ag 2.30 1.30 -0.03"], "nearest_slab_atoms_ang": ["N -0.99 2.78 -1.22", "N 1.46 -0.41 -1.26", "Si 0.40 -1.72 -1.13", "Si 0.67 2.72 -1.24", "N 3.82 2.92 -1.20", "N -2.84 -0.86 -1.27", "Si -3.52 0.60 -1.46", "Si 1.91 0.37 -2.69", "N 1.25 1.99 -2.73", "N 3.63 0.57 -2.69", "N -1.01 -4.63 -1.21", "N -3.04 1.61 -2.73", "N -0.53 -1.83 -2.67", "Si -2.26 -1.67 -2.66", "Si -1.93 2.98 -2.63", "N 1.40 4.37 -1.02", "N 1.44 -3.22 -1.01"]}, "heaped": {"shape": "planar", "raised_atoms": 1, "distances_between_neighbours_ang": [2.61, 2.64, 2.75], "each_atom's_nearest_in_the_slab_ang": ["N 2.30, Si 2.53", "N 2.20", "N 4.03"], "heights_over_the_clean_slab's_highest_atom_but_H_ang": [1.36, 1.33, 3.46], "largest_move_of_a_slab_atom_but_H_ang": 0.35, "bader_charge_e": 0.38, "atoms'_Hirshfeld_moments_muB": [0.3, 0.0, 0.1], "moment_of_the_cell_muB": 1.0, "highest_filled_and_lowest_empty_level_on_the_mesh_from_the_vacuum_eV": [-4.81, -3.84], "binding_within_the_cluster_lifted_off_and_frozen_eV": 2.87, "binding_of_that_frozen_cluster_to_the_slab_eV": 3.81, "distance_to_its_periodic_image_ang": 10.6, "atoms_from_its_middle_ang": ["Ag 0.50 -1.32 -0.69", "Ag -0.02 1.38 -0.72", "Ag -0.49 -0.06 1.41"], "nearest_slab_atoms_ang": ["N 0.38 2.89 -2.27", "N 2.10 -0.90 -2.30", "Si -0.22 -3.18 -2.24", "N 0.14 0.49 -3.70", "Si 1.14 -0.93 -3.72", "N -2.08 -0.46 -2.27", "Si 0.85 2.06 -3.70", "N 0.10 -2.29 -3.75"]}}, "lone_adatom": {"binding_against_the_free_atom_eV": {"r²SCAN+rVV10": 2.51, "PBEsol": 2.42, "rev-vdW-DF2": 2.06}, "in_r²SCAN+rVV10": {"each_atom's_nearest_in_the_slab_ang": ["N 2.31, N 2.34, N 2.40"], "heights_over_the_clean_slab's_highest_atom_but_H_ang": [0.25], "largest_move_of_a_slab_atom_but_H_ang": 0.37, "bader_charge_e": 0.47, "atoms'_Hirshfeld_moments_muB": [0.1], "moment_of_the_cell_muB": 1.0, "highest_filled_and_lowest_empty_level_on_the_mesh_from_the_vacuum_eV": [-4.96, -3.75]}}, "free_atom's_unpaired_electrons": {"r²SCAN+rVV10": 1.0, "PBEsol": 1.0, "rev-vdW-DF2": 1.0, "HSE06+D3(BJ)": 1.0}, "bulk_metal_cohesive_energy_eV": {"r²SCAN+rVV10": 3.17, "PBEsol": 3.09, "rev-vdW-DF2": 2.77}, "clean_slab_in_r²SCAN+rVV10": {"band_edges_from_the_vacuum_on_a_3x3_mesh_through_Gamma_eV": [-6.19, -3.34]}, "other_runs": "Those of the lone adatom, the clean slab and the other references are in this pair's record of two atoms, and each smaller cluster's in its own.", "run_times": ["relaxations with a learned potential, and not DFT, 4 runs (126 atoms): 1 to 18 s each on one shared H100.", "search for a cluster's structures on the learned potential PET-MAD-S v1.6.0 (126 atoms): 792 s on 8 vCPUs (AMD EPYC).", "search for a cluster's structures on the learned potential PET-OMat-S v1.0.0 (126 atoms): 531 s on 8 vCPUs (AMD EPYC).", "r²SCAN+rVV10 points of a first look at a cluster, in the DFT code, 10 runs (126 atoms): 90 to 308 s each on 8 vCPUs (AMD EPYC, Intel Xeon).", "r²SCAN+rVV10 points of a first look at a cluster (first steps chosen on PET-OMat-S v1.0.0, corrected to them), in the DFT code, 3 runs (126 atoms): 86 to 244 s each on 8 vCPUs (AMD EPYC, Intel Xeon).", "r²SCAN+rVV10 points of a first look at a cluster (first steps chosen on PET-MAD-S v1.6.0, corrected to them), in the DFT code, 3 runs (126 atoms): 154 to 203 s each on 8 vCPUs (AMD EPYC, AMD EPYC 9755, Intel Xeon).", "r²SCAN+rVV10 points that relax a cluster (first steps chosen on PET-MAD-S v1.6.0, corrected to them), in the DFT code, 2 runs (126 atoms): 131 to 285 s each on 8 vCPUs (AMD EPYC, Intel Xeon).", "r²SCAN+rVV10 points that relax a cluster, in the DFT code, 3 runs (126 atoms): 99 to 1,085 s each on 8 vCPUs (AMD EPYC, AMD EPYC 9755, Intel Xeon).", "r²SCAN+rVV10 points that relax a cluster (first steps chosen on PET-OMat-S v1.0.0, corrected to them), in the DFT code, 2 runs (126 atoms): 74 to 362 s each on 8 vCPUs (AMD EPYC).", "r²SCAN+rVV10 points that relax a cluster, with the search for lower states (first steps chosen on PET-MAD-S v1.6.0, corrected to them), in the DFT code, 2 runs (126 atoms): 516 to 1,625 s each on 16 vCPUs (AMD EPYC, Intel Xeon).", "r²SCAN+rVV10 points that relax a cluster, with the search for lower states, in the DFT code (126 atoms): 255 s on 16 vCPUs (AMD EPYC).", "PBEsol points that relax a cluster, with the search for lower states (first steps chosen on PET-MAD-S v1.6.0, corrected to them), in the DFT code (126 atoms): 292 s on 16 vCPUs (Intel Xeon).", "rev-vdW-DF2 points that relax a cluster, with the search for lower states (first steps chosen on PET-MAD-S v1.6.0, corrected to them), in the DFT code (126 atoms): 311 s on 16 vCPUs (Intel Xeon).", "r²SCAN+rVV10 single points of a cluster lifted off its slab, with the search for lower states, in the DFT code, 2 runs (3 atoms): 81 to 82 s each on 8 vCPUs (AMD EPYC 9755).", "PBEsol points that relax a cluster, with the search for lower states, in the DFT code (126 atoms): 498 s on 16 vCPUs (Intel Xeon).", "rev-vdW-DF2 points that relax a cluster, with the search for lower states, in the DFT code (126 atoms): 378 s on 16 vCPUs (Intel Xeon)."]}